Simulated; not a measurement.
{"material": "P-4m2 AlInP₂(100) [zincblende (110)] on P6₃cm GdInO₃(11-20)", "family": "junctions of semiconductors and insulators", "design": {"substrate": "GdInO3", "film": "AlInP2", "fit": 1}, "method": "One abrupt interface between two stoichiometric slabs in vacuum, at 0 K, with the film strained to the substrate. Indices are on the axes of each space group's standard setting. Each crystal was relaxed beforehand in r²SCAN+rVV10 in VASP. The learned potential PET-MAD ranked its faces and endings, and with D3 chose the arrangement, and but for magnetic metals and some other magnets set the film's thinning and inner displacements and each slab's far face, which DFT holds as they are. r²SCAN+rVV10 in our DFT code (PAW, 480 eV, dipole correction) relaxed up to 6 Å on each side of the interface, and the same atoms of each slab alone, for up to three pairs of endings. The values are those of the pair with the highest work of separation less the cost of its two cuts, which is the potential's less what the bare slabs gain in DFT. Band edges are those of the unstrained bulk crystals in HSE06, plus any spin–orbit shift from r²SCAN in VASP, lined up by the atoms' potentials in each slab's middle, and followed to the interface along any field there.", "check_against_measurements": {"summary": "The valence offsets were compared with published measurements on 103 pairs, whatever face was measured, and the conduction offsets on 40, many of them derived from measured gaps. They were 0.91 and 0.93 eV off (root mean square). Half of the valence offsets were within 0.38 eV, but 19 missed by over 1 eV, and the worst by 3.9 eV. Sorted afterwards, those with a face that is said to be made neutral by a partly filled plane, or with a warning of a field, did no better than predicting no change, and those with a gap of over 6 eV were about 1.2 eV off. The work and the dipole are unchecked. About a fifth of the library was added after this comparison: most of its magnets, ordered alloys and semimetals, every crystal of over 24 atoms, and those with Pr, Nd or a noble gas.", "properties": {"valence offset": {"bar": "missed, with a mean error in a change of 0.92 eV, against a bar of 0.35 and 1.76 for predicting no change", "least_change_taken_as_resolved": "0.95 eV"}, "conduction offset": {"bar": "missed, with a mean error in a change of 0.70 eV, against a bar of 0.35 and 1.42 for predicting no change", "least_change_taken_as_resolved": "0.95 eV"}}}, "known_limit": "Where our DFT code holds a lanthanide's 4f shell in the core, it uses pslibrary's PAW files with an added f projector. That projector was set by agreement with VASP, so a repeat in VASP isn't wholly independent.", "warnings": ["Under this face, AlInP₂'s ordered cell has planes with unlike shares of In and Al, where a random alloy's are alike. So its bare levels and the values belong to this ordering and ending, and needn't be the alloy's.", "The 4f electrons of Gd are held in the core, as for a trivalent atom, by pslibrary's PAW files with an added f projector that was set by agreement with VASP.", "Only those faces of GdInO₃ that have small cells were tried, so it may have one of lower energy.", "AlInP₂ is a small ordered cell, which stands for a crystal whose mixed atoms are usually disordered. Its gap and band edges may differ from a random one's by a few tenths of an eV.", "Nothing tests how far the two crystals would react in time, or whether this interface could be grown. Other faces, endings or oxygen contents can give very different values."], "caution": "Some of these results are doubtful; see the notes after them.", "substrate": {"formula": "GdInO3", "space_group": "P6_3cm", "lattice_lengths_A": [6.323, 6.323, 12.297], "face": "(11-20)", "cells_in_the_ending": 1, "outer_planes_before_relaxing": "In₃O₅, O at 0.4 Å, Gd₆O₆ at 1.2 Å, In₃O₅ at 2.3 Å", "on_the_relaxed_bare_face": "each element's outermost atom lies at a depth of 0.0 Å for O, 0.3 Å for In and 1.2 Å for Gd", "hse06_gap_eV": 3.54, "r2scan_rvv10_gap_without_spin_orbit_coupling_eV": 2.57, "spin_orbit_coupling_included": true, "bare_ionisation_energy_eV": 6.81, "bare_electron_affinity_eV": 3.27}, "film": {"formula": "AlInP2", "space_group": "P-4m2", "lattice_lengths_A": [4.0, 4.0, 5.688], "face": "(100)", "cells_in_the_ending": 1, "outer_planes_before_relaxing": "AlP, InP at 2.0 Å", "on_the_relaxed_bare_face": "each element's outermost atom lies at a depth of 0.0 Å for P, 0.7 Å for Al and 2.2 Å for In", "note": "The lattice lengths are the unstrained crystal's, and the bare levels the strained film's.", "hse06_gap_eV": 2.19, "r2scan_rvv10_gap_without_spin_orbit_coupling_eV": 1.84, "spin_orbit_coupling_included": true, "bare_ionisation_energy_eV": 5.95, "bare_electron_affinity_eV": 3.76}, "fit": "6 cells of AlInP₂(100) on 1 of GdInO₃(11-20), with [001] along [1-100], in 134.7 Å² and 300 atoms; the film is strained by +2.5% and −3.7% in the plane and +1.1% along its normal", "values": {"valence_offset_eV": 2.45, "conduction_offset_eV": 1.1, "work_of_separation_J_per_m2": 1.5, "shortest_distance_across_A": 1.78, "interface_dipole_eV": 1.59, "alignment": "staggered (type II), with the lower conduction edge in GdInO₃ and the higher valence edge in AlInP₂"}, "standard_errors": {}, "definitions": {"valence_offset_eV": "The film's valence edge less the substrate's.", "conduction_offset_eV": "The film's conduction edge less the substrate's.", "work_of_separation_J_per_m2": "The energy to part the interface into two relaxed slabs, with the film still strained.", "shortest_distance_across_A": "The shortest distance between an atom of the substrate and one of the film.", "interface_dipole_eV": "How far joining raises the film's levels against the substrate's, from where a common vacuum level puts them."}, "search": ["the learned potential PET-MAD, with D3's dispersion, relaxed 32 placings of 2 pairs of endings, and has a work of separation of 1.55 J/m² for this one", "GdInO₃ ends, before relaxing and in one cell of its face, in In₃O₅, O at 0.4 Å, Gd₆O₆ at 1.2 Å, In₃O₅ at 2.3 Å", "AlInP₂ ends, before relaxing and in one cell of its face, in AlP, InP at 2.0 Å", "AlInP₂'s indices are on its ordered cell's axes, and its (100) is the (110) face of its parent zincblende", "the potential has no spin, and was given Y in place of Gd"], "other_endings": ["in the same DFT with AlInP₂ ending in InP, AlP at 2.0 Å, which ranks 0.51 J/m² behind: valence offset +1.72 eV, conduction offset +0.37 eV, dipole +0.64 eV and work of separation 0.99 J/m², with a bare ionisation energy of 5.74 eV for AlInP₂ and In–O nearest across (its joined cell's furthest atom, of O, moved 0.70 Å)"], "bonding": "shortest distance across 1.78 Å (Al–O, the film's atom first); contacts within 1.17 times their covalent radii and 0.7 Å of both atoms' shortest: Al–O 4.5 per nm² at 1.78–1.97 Å, P–In 2.2 per nm² at 2.42–2.59 Å, P–Gd 3.7 per nm² at 2.92–3.34 Å", "structure": {"cell_A": [[10.952, 0.0, 0.0], [0.0, 12.297, 0.0], [0.0, 0.0, 51.2]], "symbols": "O O O In In In O O O Gd Gd Gd Gd Gd Gd O O O O O O O O O In In In O O O O O O In In In O O O Gd Gd Gd Gd Gd Gd O O O O O O O O O In In In O O O O O O In In In O O O Gd Gd Gd Gd Gd Gd O O O O O O O O O In In In O O O O O O In In In O O O Gd Gd Gd Gd Gd Gd O O O O O O O O O In In In O O O O O O In In In O O O Gd Gd Gd Gd Gd Gd O O O O O O O O O In In In O O O O O O In In In O O O Gd Gd Gd Gd Gd Gd O O O O O O O O O In In In O O O In P Al P In P Al P In P Al P In P Al P In P Al P In P Al P In P Al P In P Al P In P Al P In P Al P In P Al P In P Al P In P Al P In P Al P In P Al P In P Al P In P Al P In P Al P In P Al P In P Al P In P Al P In P Al P In P Al P In P Al P In P Al P In P Al P In P Al P In P Al P In P Al P In P Al P", "substrate_atoms": 180, "positions_from_the_learned_potential_A": [[0.0, 7.53, 6.63], [7.44, 11.44, 6.78], [3.52, 11.44, 6.78], [7.31, 9.43, 6.89], [3.65, 9.43, 6.89], [0.0, 9.55, 6.89], [7.19, 7.41, 6.81], [3.77, 7.41, 6.82], [0.0, 11.55, 6.92], [5.48, 12.14, 7.93], [5.48, 6.19, 7.85], [1.87, 0.41, 7.88], [9.17, 6.72, 7.88], [9.09, 0.41, 7.88], [1.79, 6.72, 7.88], [5.48, 3.89, 7.85], [5.48, 9.77, 7.92], [1.84, 2.77, 7.82], [9.14, 9.14, 7.92], [9.12, 2.77, 7.82], [1.82, 9.14, 7.92], [0.0, 5.42, 8.59], [3.88, 1.17, 8.74], [7.08, 1.17, 8.73], [0.0, 3.27, 8.69], [3.65, 3.32, 8.69], [7.31, 3.32, 8.69], [3.41, 5.46, 8.87], [7.54, 5.46, 8.87], [0.0, 1.11, 9.0], [5.48, 7.32, 9.74], [2.02, 11.57, 9.82], [8.94, 11.57, 9.82], [1.83, 9.49, 9.97], [9.12, 9.49, 9.97], [5.48, 9.43, 9.98], [1.65, 7.37, 10.0], [9.31, 7.37, 10.0], [5.48, 11.51, 10.11], [0.0, 0.02, 10.93], [0.0, 6.08, 10.92], [7.3, 0.5, 10.92], [3.64, 6.53, 10.92], [3.66, 0.5, 10.92], [7.32, 6.53, 10.92], [0.0, 3.68, 10.87], [0.0, 9.89, 10.93], [7.3, 3.0, 10.88], [3.65, 9.08, 10.93], [3.65, 3.0, 10.88], [7.31, 9.08, 10.93], [5.48, 5.39, 11.76], [9.28, 1.22, 11.86], [1.67, 1.22, 11.86], [5.48, 3.31, 11.95], [9.13, 3.31, 11.95], [1.83, 3.31, 11.95], [8.97, 5.39, 12.04], [1.98, 5.39, 12.04], [5.48, 1.22, 12.12], [10.95, 7.36, 12.82], [7.46, 11.54, 12.91], [3.49, 11.54, 12.91], [7.3, 9.46, 13.0], [3.65, 9.46, 13.0], [10.95, 9.46, 13.0], [7.15, 7.36, 13.09], [3.8, 7.36, 13.09], [10.95, 11.54, 13.18], [5.48, 12.27, 14.05], [5.48, 6.13, 14.05], [1.83, 0.43, 14.05], [9.13, 6.58, 14.05], [9.13, 0.43, 14.05], [1.83, 6.58, 14.05], [5.48, 3.69, 14.05], [5.48, 9.84, 14.05], [1.83, 2.97, 14.05], [9.13, 9.12, 14.05], [9.13, 2.97, 14.05], [1.83, 9.12, 14.05], [10.95, 5.39, 14.93], [3.8, 1.22, 15.02], [7.15, 1.22, 15.02], [10.95, 3.31, 15.11], [3.65, 3.31, 15.11], [7.3, 3.31, 15.11], [3.49, 5.39, 15.2], [7.46, 5.39, 15.2], [10.95, 1.22, 15.29], [5.48, 7.36, 15.99], [1.98, 11.54, 16.07], [8.97, 11.54, 16.07], [1.83, 9.46, 16.16], [9.13, 9.46, 16.16], [5.48, 9.46, 16.16], [1.67, 7.36, 16.25], [9.28, 7.36, 16.25], [5.48, 11.54, 16.35], [10.95, 12.27, 17.22], [10.95, 6.13, 17.22], [7.3, 0.43, 17.22], [3.65, 6.58, 17.22], [3.65, 0.43, 17.22], [7.3, 6.58, 17.22], [10.95, 3.69, 17.22], [10.95, 9.84, 17.22], [7.3, 2.97, 17.22], [3.65, 9.12, 17.22], [3.65, 2.97, 17.22], [7.3, 9.12, 17.22], [5.48, 5.39, 18.09], [9.28, 1.22, 18.18], [1.67, 1.22, 18.18], [5.48, 3.31, 18.27], [9.13, 3.31, 18.27], [1.83, 3.31, 18.27], [8.97, 5.39, 18.36], [1.98, 5.39, 18.36], [5.48, 1.22, 18.45], [10.95, 7.36, 19.15], [7.46, 11.54, 19.23], [3.49, 11.54, 19.23], [7.3, 9.46, 19.32], [3.65, 9.46, 19.32], [10.95, 9.46, 19.33], [7.15, 7.36, 19.41], [3.8, 7.36, 19.41], [0.02, 11.55, 19.52], [5.47, 12.24, 20.28], [5.47, 6.13, 20.33], [1.86, 0.44, 20.34], [9.11, 6.63, 20.31], [9.14, 0.41, 20.3], [1.83, 6.59, 20.3], [5.47, 3.71, 20.36], [5.48, 9.84, 20.39], [1.82, 2.94, 20.38], [9.11, 9.14, 20.47], [9.16, 2.92, 20.34], [1.83, 9.11, 20.36], [10.93, 5.41, 21.19], [3.84, 1.21, 21.33], [7.16, 1.21, 21.16], [10.93, 3.3, 21.36], [3.66, 3.34, 21.39], [7.32, 3.34, 21.32], [3.41, 5.42, 21.41], [7.54, 5.41, 21.38], [0.02, 1.17, 21.67], [5.59, 7.44, 22.21], [2.08, 11.55, 22.4], [8.96, 11.56, 22.47], [1.9, 9.39, 22.46], [9.05, 9.4, 22.64], [5.48, 9.48, 22.59], [1.66, 7.24, 22.54], [9.2, 7.27, 22.64], [5.52, 11.55, 22.54], [0.11, 12.0, 23.35], [0.02, 6.15, 23.31], [7.27, 0.51, 23.22], [3.71, 6.59, 23.37], [3.76, 0.42, 23.44], [7.2, 6.41, 23.35], [10.76, 3.77, 23.41], [0.04, 9.81, 23.18], [7.5, 2.91, 23.32], [3.66, 8.92, 23.41], [3.44, 2.84, 23.44], [7.29, 9.13, 23.99], [5.39, 5.09, 23.27], [8.23, 1.17, 25.16], [1.75, 1.04, 24.67], [5.42, 3.38, 24.3], [9.0, 3.18, 24.79], [1.64, 3.2, 24.37], [8.14, 5.15, 25.04], [2.03, 5.3, 24.73], [5.56, 1.29, 24.46], [3.7, 3.14, 44.01], [7.89, 5.19, 44.57], [6.83, 5.19, 42.45], [5.61, 3.14, 42.4], [4.1, 3.14, 40.34], [8.08, 5.19, 40.39], [6.86, 5.19, 38.35], [5.63, 3.14, 38.35], [4.12, 3.14, 36.33], [8.11, 5.2, 36.33], [6.86, 5.19, 34.31], [5.63, 3.14, 34.31], [4.12, 3.14, 32.29], [8.11, 5.2, 32.29], [6.82, 5.23, 30.3], [5.61, 3.16, 30.29], [4.03, 3.16, 28.29], [8.26, 5.28, 28.46], [7.08, 5.35, 26.45], [5.91, 3.32, 26.66], [9.18, 3.14, 44.01], [2.41, 5.19, 44.57], [1.36, 5.19, 42.45], [0.13, 3.14, 42.4], [9.57, 3.14, 40.34], [2.6, 5.19, 40.39], [1.38, 5.19, 38.35], [0.15, 3.14, 38.35], [9.59, 3.14, 36.33], [2.63, 5.2, 36.33], [1.38, 5.19, 34.31], [0.15, 3.14, 34.31], [9.59, 3.14, 32.29], [2.63, 5.2, 32.29], [1.37, 5.24, 30.27], [0.21, 3.13, 30.31], [9.44, 3.06, 28.48], [2.65, 5.26, 28.29], [1.32, 5.45, 26.37], [0.07, 3.19, 26.44], [3.7, 7.24, 44.01], [7.89, 9.29, 44.57], [6.83, 9.29, 42.45], [5.61, 7.24, 42.4], [4.1, 7.24, 40.34], [8.08, 9.29, 40.39], [6.86, 9.29, 38.35], [5.63, 7.24, 38.35], [4.12, 7.24, 36.33], [8.11, 9.3, 36.33], [6.86, 9.29, 34.31], [5.63, 7.24, 34.31], [4.12, 7.24, 32.29], [8.11, 9.3, 32.29], [6.87, 9.29, 30.18], [5.61, 7.27, 30.24], [4.25, 7.24, 28.08], [7.97, 9.28, 28.03], [6.7, 9.23, 25.76], [5.57, 7.13, 25.92], [9.18, 7.24, 44.01], [2.41, 9.29, 44.57], [1.36, 9.29, 42.45], [0.13, 7.24, 42.4], [9.57, 7.24, 40.34], [2.6, 9.29, 40.39], [1.38, 9.29, 38.35], [0.15, 7.24, 38.35], [9.59, 7.24, 36.33], [2.63, 9.3, 36.33], [1.38, 9.29, 34.31], [0.15, 7.24, 34.31], [9.59, 7.24, 32.29], [2.63, 9.3, 32.29], [1.4, 9.32, 30.28], [0.16, 7.29, 30.26], [9.6, 7.38, 28.22], [2.72, 9.28, 28.3], [1.06, 9.34, 26.69], [0.01, 7.37, 26.06], [3.7, 11.34, 44.01], [7.89, 1.09, 44.57], [6.83, 1.09, 42.45], [5.61, 11.34, 42.4], [4.1, 11.34, 40.34], [8.08, 1.09, 40.39], [6.86, 1.09, 38.35], [5.63, 11.34, 38.35], [4.12, 11.34, 36.33], [8.11, 1.1, 36.33], [6.86, 1.09, 34.31], [5.63, 11.34, 34.31], [4.12, 11.34, 32.29], [8.11, 1.1, 32.29], [6.82, 1.08, 30.29], [5.61, 11.32, 30.25], [4.26, 11.31, 28.09], [7.96, 1.05, 28.27], [6.68, 1.06, 26.06], [5.47, 11.23, 25.93], [9.18, 11.34, 44.01], [2.41, 1.09, 44.57], [1.36, 1.09, 42.45], [0.13, 11.34, 42.4], [9.57, 11.34, 40.34], [2.6, 1.09, 40.39], [1.38, 1.09, 38.35], [0.15, 11.34, 38.35], [9.59, 11.34, 36.33], [2.63, 1.1, 36.33], [1.38, 1.09, 34.31], [0.15, 11.34, 34.31], [9.59, 11.34, 32.29], [2.63, 1.1, 32.29], [1.39, 1.05, 30.25], [0.11, 11.32, 30.22], [9.42, 11.33, 28.24], [2.67, 1.03, 28.23], [1.2, 0.93, 26.38], [10.88, 11.28, 26.17]], "relaxed_positions_A": [[0.0, 7.53, 6.63], [7.44, 11.44, 6.78], [3.52, 11.44, 6.78], [7.31, 9.43, 6.89], [3.65, 9.43, 6.89], [0.0, 9.55, 6.89], [7.19, 7.41, 6.81], [3.77, 7.41, 6.82], [0.0, 11.55, 6.92], [5.48, 12.14, 7.93], [5.48, 6.19, 7.85], [1.87, 0.41, 7.88], [9.17, 6.72, 7.88], [9.09, 0.41, 7.88], [1.79, 6.72, 7.88], [5.48, 3.89, 7.85], [5.48, 9.77, 7.92], [1.84, 2.77, 7.82], [9.14, 9.14, 7.92], [9.12, 2.77, 7.82], [1.82, 9.14, 7.92], [0.0, 5.42, 8.59], [3.88, 1.17, 8.74], [7.08, 1.17, 8.73], [0.0, 3.27, 8.69], [3.65, 3.32, 8.69], [7.31, 3.32, 8.69], [3.41, 5.46, 8.87], [7.54, 5.46, 8.87], [0.0, 1.11, 9.0], [5.48, 7.32, 9.74], [2.02, 11.57, 9.82], [8.94, 11.57, 9.82], [1.83, 9.49, 9.97], [9.12, 9.49, 9.97], [5.48, 9.43, 9.98], [1.65, 7.37, 10.0], [9.31, 7.37, 10.0], [5.48, 11.51, 10.11], [0.0, 0.02, 10.93], [0.0, 6.08, 10.92], [7.3, 0.5, 10.92], [3.64, 6.53, 10.92], [3.66, 0.5, 10.92], [7.32, 6.53, 10.92], [0.0, 3.68, 10.87], [0.0, 9.89, 10.93], [7.3, 3.0, 10.88], [3.65, 9.08, 10.93], [3.65, 3.0, 10.88], [7.31, 9.08, 10.93], [5.48, 5.39, 11.76], [9.28, 1.22, 11.86], [1.67, 1.22, 11.86], [5.48, 3.31, 11.95], [9.13, 3.31, 11.95], [1.83, 3.31, 11.95], [8.97, 5.39, 12.04], [1.98, 5.39, 12.04], [5.48, 1.22, 12.12], [10.95, 7.36, 12.82], [7.46, 11.54, 12.91], [3.49, 11.54, 12.91], [7.3, 9.46, 13.0], [3.65, 9.46, 13.0], [10.95, 9.46, 13.0], [7.15, 7.36, 13.09], [3.8, 7.36, 13.09], [10.95, 11.54, 13.18], [5.48, 12.27, 14.05], [5.48, 6.13, 14.05], [1.83, 0.43, 14.05], [9.13, 6.58, 14.05], [9.13, 0.43, 14.05], [1.83, 6.58, 14.05], [5.48, 3.69, 14.05], [5.48, 9.84, 14.05], [1.83, 2.97, 14.05], [9.13, 9.12, 14.05], [9.13, 2.97, 14.05], [1.83, 9.12, 14.05], [10.95, 5.39, 14.93], [3.8, 1.22, 15.02], [7.15, 1.22, 15.02], [10.95, 3.31, 15.11], [3.65, 3.31, 15.11], [7.3, 3.31, 15.11], [3.49, 5.39, 15.2], [7.46, 5.39, 15.2], [10.95, 1.22, 15.29], [5.48, 7.36, 15.99], [1.98, 11.54, 16.07], [8.97, 11.54, 16.07], [1.83, 9.46, 16.16], [9.13, 9.46, 16.16], [5.48, 9.46, 16.16], [1.67, 7.36, 16.25], [9.28, 7.36, 16.25], [5.48, 11.54, 16.35], [10.95, 12.27, 17.22], [10.95, 6.13, 17.22], [7.3, 0.43, 17.22], [3.65, 6.58, 17.22], [3.65, 0.43, 17.22], [7.3, 6.58, 17.22], [10.95, 3.69, 17.22], [10.95, 9.84, 17.22], [7.3, 2.97, 17.22], [3.65, 9.12, 17.22], [3.65, 2.97, 17.22], [7.3, 9.12, 17.22], [5.48, 5.39, 18.09], [9.28, 1.22, 18.18], [1.67, 1.22, 18.18], [5.48, 3.31, 18.27], [9.13, 3.31, 18.27], [1.83, 3.31, 18.27], [8.97, 5.39, 18.36], [1.98, 5.39, 18.36], [5.48, 1.22, 18.45], [10.95, 7.36, 19.15], [7.46, 11.54, 19.23], [3.49, 11.54, 19.23], [7.3, 9.46, 19.32], [3.65, 9.46, 19.32], [10.95, 9.46, 19.33], [7.15, 7.36, 19.41], [3.8, 7.36, 19.41], [0.03, 11.54, 19.51], [5.47, 12.23, 20.33], [5.47, 6.11, 20.39], [1.86, 0.45, 20.39], [9.12, 6.64, 20.35], [9.15, 0.41, 20.34], [1.83, 6.6, 20.33], [5.47, 3.69, 20.36], [5.48, 9.82, 20.4], [1.83, 2.94, 20.39], [9.11, 9.14, 20.48], [9.16, 2.92, 20.34], [1.83, 9.11, 20.38], [10.93, 5.4, 21.21], [3.85, 1.21, 21.38], [7.15, 1.22, 21.21], [10.93, 3.3, 21.39], [3.67, 3.34, 21.45], [7.32, 3.34, 21.37], [3.4, 5.41, 21.45], [7.55, 5.4, 21.41], [0.02, 1.18, 21.7], [5.59, 7.44, 22.26], [2.07, 11.53, 22.43], [8.98, 11.53, 22.47], [1.9, 9.38, 22.5], [9.06, 9.4, 22.69], [5.48, 9.47, 22.65], [1.65, 7.23, 22.58], [9.2, 7.28, 22.66], [5.51, 11.53, 22.59], [0.11, 12.0, 23.43], [0.02, 6.12, 23.4], [7.29, 0.49, 23.3], [3.7, 6.56, 23.46], [3.75, 0.41, 23.54], [7.22, 6.41, 23.43], [10.79, 3.73, 23.45], [0.04, 9.8, 23.24], [7.55, 2.9, 23.37], [3.65, 8.91, 23.46], [3.43, 2.84, 23.5], [7.3, 9.11, 24.04], [5.41, 5.03, 23.2], [8.25, 1.18, 25.25], [1.75, 1.02, 24.77], [5.42, 3.4, 24.37], [9.03, 3.16, 24.86], [1.64, 3.18, 24.46], [8.16, 5.13, 25.12], [2.03, 5.29, 24.8], [5.57, 1.3, 24.54], [3.7, 3.13, 44.11], [7.89, 5.18, 44.66], [6.83, 5.18, 42.54], [5.6, 3.13, 42.5], [4.1, 3.13, 40.44], [8.08, 5.18, 40.48], [6.85, 5.17, 38.45], [5.63, 3.12, 38.45], [4.12, 3.13, 36.43], [8.11, 5.18, 36.43], [6.85, 5.17, 34.4], [5.63, 3.12, 34.4], [4.12, 3.13, 32.38], [8.11, 5.18, 32.38], [6.82, 5.21, 30.4], [5.6, 3.14, 30.37], [4.03, 3.15, 28.38], [8.26, 5.28, 28.54], [7.1, 5.34, 26.53], [5.9, 3.32, 26.74], [9.18, 3.13, 44.11], [2.41, 5.18, 44.66], [1.36, 5.18, 42.54], [0.13, 3.13, 42.5], [9.57, 3.13, 40.44], [2.6, 5.18, 40.48], [1.38, 5.17, 38.45], [0.15, 3.12, 38.45], [9.59, 3.13, 36.43], [2.63, 5.18, 36.43], [1.38, 5.17, 34.4], [0.15, 3.12, 34.4], [9.59, 3.13, 32.38], [2.63, 5.18, 32.38], [1.37, 5.23, 30.37], [0.21, 3.11, 30.39], [9.44, 3.05, 28.59], [2.64, 5.25, 28.36], [1.32, 5.45, 26.44], [0.07, 3.18, 26.52], [3.7, 7.23, 44.11], [7.89, 9.28, 44.66], [6.83, 9.28, 42.54], [5.6, 7.22, 42.5], [4.1, 7.23, 40.44], [8.08, 9.27, 40.48], [6.85, 9.27, 38.45], [5.63, 7.22, 38.45], [4.12, 7.23, 36.43], [8.11, 9.28, 36.43], [6.85, 9.27, 34.4], [5.63, 7.22, 34.4], [4.12, 7.23, 32.38], [8.11, 9.28, 32.38], [6.87, 9.27, 30.28], [5.6, 7.25, 30.31], [4.24, 7.23, 28.16], [7.95, 9.25, 28.11], [6.72, 9.22, 25.82], [5.58, 7.11, 25.98], [9.18, 7.23, 44.11], [2.41, 9.28, 44.66], [1.36, 9.28, 42.54], [0.13, 7.22, 42.5], [9.57, 7.23, 40.44], [2.6, 9.27, 40.48], [1.38, 9.27, 38.45], [0.15, 7.22, 38.45], [9.59, 7.23, 36.43], [2.63, 9.28, 36.43], [1.38, 9.27, 34.4], [0.15, 7.22, 34.4], [9.59, 7.23, 32.38], [2.63, 9.28, 32.38], [1.41, 9.3, 30.37], [0.17, 7.29, 30.36], [9.61, 7.38, 28.33], [2.71, 9.27, 28.36], [1.04, 9.32, 26.74], [-0.03, 7.35, 26.12], [3.7, 11.33, 44.11], [7.89, 1.08, 44.66], [6.83, 1.08, 42.54], [5.6, 11.32, 42.5], [4.1, 11.32, 40.44], [8.08, 1.08, 40.48], [6.85, 1.08, 38.45], [5.63, 11.32, 38.45], [4.12, 11.33, 36.43], [8.11, 1.08, 36.43], [6.85, 1.08, 34.4], [5.63, 11.32, 34.4], [4.12, 11.33, 32.38], [8.11, 1.08, 32.38], [6.82, 1.06, 30.39], [5.6, 11.31, 30.33], [4.26, 11.29, 28.17], [7.95, 1.04, 28.35], [6.69, 1.07, 26.15], [5.48, 11.21, 25.98], [9.18, 11.33, 44.11], [2.41, 1.08, 44.66], [1.36, 1.08, 42.54], [0.13, 11.32, 42.5], [9.57, 11.32, 40.44], [2.6, 1.08, 40.48], [1.38, 1.08, 38.45], [0.15, 11.32, 38.45], [9.59, 11.33, 36.43], [2.63, 1.08, 36.43], [1.38, 1.08, 34.4], [0.15, 11.32, 34.4], [9.59, 11.33, 32.38], [2.63, 1.08, 32.38], [1.4, 1.03, 30.34], [0.11, 11.31, 30.31], [9.42, 11.3, 28.34], [2.67, 1.02, 28.3], [1.18, 0.9, 26.47], [10.85, 11.26, 26.24]], "largest_force_eV_per_A": 0.063}, "notes_on_the_results": {"warnings": ["The joined cell has rearranged, moving an atom of O in GdInO₃ by 1.3 Å, and another search could end elsewhere."]}, "run_times": ["structure search with the learned potential PET-MAD and D3 (300 atoms): 983 s on 16 vCPUs (AMD EPYC).", "r²SCAN+rVV10 potentials and edges of a bulk crystal in our DFT code (30 atoms): 11 s on 16 vCPUs (AMD EPYC).", "HSE06 band edges of a bulk crystal in our DFT code (30 atoms): 59 s on 60 vCPUs (AMD EPYC).", "r²SCAN+rVV10 potentials and edges of a bulk crystal in our DFT code (4 atoms): 5 s on 16 vCPUs (AMD EPYC).", "HSE06 band edges of a bulk crystal in our DFT code (4 atoms): 7 s on 16 vCPUs (AMD EPYC).", "r²SCAN+rVV10 relaxation of a slab in our DFT code, 3 runs (300 atoms): 3,215 to 4,365 s each on 60 vCPUs (AMD EPYC, Intel Xeon).", "r²SCAN+rVV10 single point of a slab in our DFT code, 2 runs (300 atoms): 669 to 1,623 s each on 60 vCPUs (AMD EPYC, Intel Xeon).", "r²SCAN+rVV10 relaxation of a slab in our DFT code (180 atoms): 2,125 s on 16 vCPUs (AMD EPYC).", "r²SCAN+rVV10 single point of a slab in our DFT code (180 atoms): 738 s on 16 vCPUs (Intel Xeon).", "r²SCAN+rVV10 relaxation of a slab in our DFT code, 2 runs (120 atoms): 61 to 104 s each on 16 vCPUs (AMD EPYC).", "r²SCAN+rVV10 single point of a slab in our DFT code, 2 runs (120 atoms): 43 to 138 s each on 16 vCPUs (AMD EPYC)."]}